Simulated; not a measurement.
{"material": "F-43m AlP(110) on P4₂/mnm ZnF₂(110)", "family": "junctions of semiconductors and insulators", "design": {"substrate": "ZnF2", "film": "AlP", "fit": 1}, "method": "One abrupt interface between two stoichiometric slabs in vacuum, at 0 K, with the film strained to the substrate. Indices are on the axes of each space group's standard setting. Each crystal was relaxed beforehand in r²SCAN+rVV10 in VASP. The learned potential PET-MAD ranked its faces and endings, and with D3 chose the arrangement, and but for magnetic metals and some other magnets set the film's thinning and inner displacements and each slab's far face, which DFT holds as they are. r²SCAN+rVV10 in our DFT code (PAW, 480 eV, dipole correction) relaxed up to 6 Å on each side of the interface, and the same atoms of each slab alone, for up to three pairs of endings. The values are those of the pair with the highest work of separation less the cost of its two cuts, which is the potential's less what the bare slabs gain in DFT. Band edges are those of the unstrained bulk crystals in HSE06, plus any spin–orbit shift from r²SCAN in VASP, lined up by the atoms' potentials in each slab's middle, and followed to the interface along any field there.", "check_against_measurements": {"summary": "The valence offsets were compared with published measurements on 103 pairs, whatever face was measured, and the conduction offsets on 40, many of them derived from measured gaps. They were 0.91 and 0.93 eV off (root mean square). Half of the valence offsets were within 0.38 eV, but 19 missed by over 1 eV, and the worst by 3.9 eV. Sorted afterwards, those with a face that is said to be made neutral by a partly filled plane, or with a warning of a field, did no better than predicting no change, and those with a gap of over 6 eV were about 1.2 eV off. The work and the dipole are unchecked. About a fifth of the library was added after this comparison: most of its magnets, ordered alloys and semimetals, every crystal of over 24 atoms, and those with Pr, Nd or a noble gas.", "properties": {"valence offset": {"bar": "missed, with a mean error in a change of 0.92 eV, against a bar of 0.35 and 1.76 for predicting no change", "least_change_taken_as_resolved": "0.95 eV"}, "conduction offset": {"bar": "missed, with a mean error in a change of 0.70 eV, against a bar of 0.35 and 1.42 for predicting no change", "least_change_taken_as_resolved": "0.95 eV"}}}, "known_limit": "Our DFT code often warns that a k-mesh, which is shifted off Γ, lacks the crystal's symmetry. For 107 bulk crystals with that warning, the HSE06 gaps were within 0.1 eV of VASP's. Its effect on the slabs is untested.", "warnings": ["Nothing tests how far the two crystals would react in time, or whether this interface could be grown. Other faces, endings or oxygen contents can give very different values."], "caution": "Some of these results are doubtful; see the notes after them.", "substrate": {"formula": "ZnF2", "space_group": "P4_2/mnm", "lattice_lengths_A": [4.683, 4.683, 3.132], "face": "(110)", "cells_in_the_ending": 1, "outer_planes_before_relaxing": "F, Zn₂F₂ at 1.3 Å, F at 2.6 Å", "on_the_relaxed_bare_face": "each element's outermost atom lies at a depth of 0.0 Å for F and 1.1 Å for Zn", "hse06_gap_eV": 6.15, "r2scan_rvv10_gap_without_spin_orbit_coupling_eV": 4.2, "spin_orbit_coupling_included": true, "bare_ionisation_energy_eV": 10.36, "bare_electron_affinity_eV": 4.21}, "film": {"formula": "AlP", "space_group": "F-43m", "lattice_lengths_A": [5.464, 5.464, 5.464], "face": "(110)", "cells_in_the_ending": 1, "outer_planes_before_relaxing": "AlP, AlP at 1.9 Å", "on_the_relaxed_bare_face": "each element's outermost atom lies at a depth of 0.0 Å for P and 0.6 Å for Al", "note": "The lattice lengths are the unstrained crystal's, and the bare levels the strained film's.", "hse06_gap_eV": 2.27, "r2scan_rvv10_gap_without_spin_orbit_coupling_eV": 1.86, "spin_orbit_coupling_included": false, "bare_ionisation_energy_eV": 6.23, "bare_electron_affinity_eV": 3.97}, "fit": "3 cells of AlP(110) on 3 of ZnF₂(110), with [1-1-2] along [1-10], in 62.2 Å² and 168 atoms; the film is strained by −0.7% and −1.0% in the plane and +0.7% along its normal", "values": {"valence_offset_eV": 3.75, "conduction_offset_eV": -0.14, "work_of_separation_J_per_m2": 1.54, "shortest_distance_across_A": 1.73, "interface_dipole_eV": -0.38, "alignment": "between types I and II, as the two conduction edges are nearly level"}, "standard_errors": {}, "definitions": {"valence_offset_eV": "The film's valence edge less the substrate's.", "conduction_offset_eV": "The film's conduction edge less the substrate's.", "work_of_separation_J_per_m2": "The energy to part the interface into two relaxed slabs, with the film still strained.", "shortest_distance_across_A": "The shortest distance between an atom of the substrate and one of the film.", "interface_dipole_eV": "How far joining raises the film's levels against the substrate's, from where a common vacuum level puts them."}, "search": ["the learned potential PET-MAD, with D3's dispersion, relaxed 32 placings, and has a work of separation of 1.57 J/m² for this one", "ZnF₂ ends, before relaxing and in one cell of its face, in F, Zn₂F₂ at 1.3 Å, F at 2.6 Å", "AlP ends, before relaxing and in one cell of its face, in AlP, AlP at 1.9 Å"], "other_endings": [], "bonding": "shortest distance across 1.73 Å (Al–F, the film's atom first); contacts within 1.17 times their covalent radii and 0.7 Å of both atoms' shortest: Al–F 4.8 per nm² at 1.73–1.79 Å, P–Zn 4.8 per nm² at 2.45 Å", "structure": {"cell_A": [[0.0, 6.623, 0.0], [-9.396, 0.0, 0.0], [0.0, 0.0, 51.2]], "symbols": "F Zn Zn F F F F Zn Zn F F F F Zn Zn F F F F Zn Zn F F F F Zn Zn F F F F Zn Zn F F F F Zn Zn F F F F Zn Zn F F F F Zn Zn F F F F Zn Zn F F F F Zn Zn F F F F Zn Zn F F F F Zn Zn F F F F Zn Zn F F F F Zn Zn F F F F Zn Zn F F F F Zn Zn F F F F Zn Zn F F F Al P Al P Al P Al P Al P Al P Al P Al P Al P Al P Al P Al P Al P Al P Al P Al P Al P Al P Al P Al P Al P Al P Al P Al P Al P Al P Al P Al P Al P Al P", "substrate_atoms": 108, "positions_from_the_learned_potential_A": [[-6.26, 6.62, 6.55], [-6.26, 3.31, 7.92], [-4.7, 0.0, 7.69], [-4.69, 2.09, 7.71], [-4.7, 4.54, 7.72], [-6.26, 0.01, 9.12], [-6.26, 3.31, 9.89], [-6.26, 6.62, 11.12], [-4.7, 3.31, 11.2], [-4.7, 5.31, 11.17], [-4.7, 1.31, 11.17], [-6.26, 3.31, 12.47], [-6.26, 0.0, 13.17], [-6.26, 3.31, 14.47], [-4.7, 0.0, 14.47], [-4.7, 2.01, 14.47], [-4.7, 4.62, 14.47], [-6.26, 0.0, 15.78], [-6.26, 3.31, 16.48], [-6.26, 0.0, 17.78], [-4.7, 3.31, 17.78], [-4.7, 5.32, 17.78], [-4.7, 1.31, 17.78], [-6.26, 3.31, 19.09], [-6.26, 0.0, 19.79], [-6.23, 3.29, 21.02], [-4.7, 0.01, 21.17], [-4.63, 2.02, 21.16], [-4.68, 4.61, 21.15], [-6.3, 0.07, 22.45], [-6.15, 3.27, 23.02], [-6.34, 0.19, 24.58], [-4.64, 3.3, 24.3], [-4.88, 5.28, 24.31], [-4.67, 1.29, 24.24], [-6.48, 3.77, 25.58], [-3.13, 6.62, 6.55], [-3.13, 3.31, 7.92], [-1.56, 0.0, 7.69], [-1.56, 2.09, 7.71], [-1.56, 4.54, 7.72], [-3.13, 0.01, 9.12], [-3.13, 3.31, 9.89], [-3.13, 6.62, 11.12], [-1.56, 3.31, 11.2], [-1.56, 5.31, 11.17], [-1.56, 1.31, 11.17], [-3.13, 3.31, 12.47], [-3.13, 0.0, 13.17], [-3.13, 3.31, 14.47], [-1.57, 0.0, 14.47], [-1.57, 2.01, 14.47], [-1.57, 4.62, 14.47], [-3.13, 0.0, 15.78], [-3.13, 3.31, 16.48], [-3.13, 0.0, 17.78], [-1.57, 3.31, 17.78], [-1.57, 5.32, 17.78], [-1.57, 1.31, 17.78], [-3.13, 3.31, 19.09], [-3.13, 0.0, 19.79], [-3.1, 3.34, 21.12], [-1.6, 0.0, 21.03], [-1.59, 2.02, 21.15], [-1.56, 4.61, 21.1], [-3.11, 6.54, 22.46], [-2.96, 3.42, 23.32], [-3.18, 6.39, 24.47], [-1.44, 3.28, 24.73], [-1.43, 5.3, 24.36], [-1.72, 1.31, 24.45], [-3.58, 2.73, 26.0], [-9.39, 6.62, 6.55], [-9.39, 3.31, 7.92], [-7.83, 0.0, 7.69], [-7.83, 2.09, 7.71], [-7.83, 4.54, 7.72], [-0.0, 0.01, 9.12], [-9.4, 3.31, 9.89], [-9.4, 6.62, 11.12], [-7.83, 3.31, 11.2], [-7.83, 5.31, 11.17], [-7.83, 1.31, 11.17], [0.0, 3.31, 12.47], [0.0, 0.0, 13.17], [0.0, 3.31, 14.47], [-7.83, 0.0, 14.47], [-7.83, 2.01, 14.47], [-7.83, 4.62, 14.47], [0.0, 0.0, 15.78], [0.0, 3.31, 16.48], [0.0, 0.0, 17.78], [-7.83, 3.31, 17.78], [-7.83, 5.32, 17.78], [-7.83, 1.31, 17.78], [0.0, 3.31, 19.09], [0.0, 0.0, 19.79], [-0.02, 3.3, 21.06], [-7.8, 0.0, 21.06], [-7.84, 2.03, 21.14], [-7.83, 4.59, 21.26], [-0.02, 0.06, 22.29], [-0.14, 3.32, 23.13], [-0.06, 0.21, 24.19], [-7.82, 3.56, 23.94], [-7.88, 5.49, 24.28], [-7.92, 1.57, 24.26], [-9.34, 0.15, 26.14], [-4.2, 4.33, 44.03], [-3.28, 2.32, 44.65], [-3.96, 1.35, 42.6], [-3.19, 5.75, 42.5], [-3.97, 4.65, 40.55], [-3.2, 2.42, 40.59], [-3.97, 1.34, 38.63], [-3.19, 5.75, 38.63], [-3.97, 4.66, 36.69], [-3.19, 2.44, 36.69], [-3.97, 1.34, 34.75], [-3.19, 5.75, 34.74], [-3.97, 4.66, 32.8], [-3.19, 2.44, 32.8], [-3.97, 1.36, 30.88], [-3.23, 5.76, 30.83], [-3.99, 4.76, 28.78], [-3.18, 2.56, 29.03], [-4.03, 1.47, 27.18], [-3.12, 5.96, 26.89], [-7.34, 6.53, 44.03], [-6.41, 4.52, 44.65], [-7.09, 3.56, 42.6], [-6.32, 1.34, 42.5], [-7.1, 0.23, 40.55], [-6.33, 4.63, 40.59], [-7.1, 3.55, 38.63], [-6.32, 1.33, 38.63], [-7.1, 0.24, 36.69], [-6.32, 4.64, 36.69], [-7.1, 3.55, 34.75], [-6.32, 1.33, 34.74], [-7.1, 0.24, 32.8], [-6.32, 4.64, 32.8], [-7.09, 3.5, 30.86], [-6.32, 1.28, 30.85], [-7.1, 0.11, 28.91], [-6.35, 4.51, 28.86], [-7.22, 3.2, 27.07], [-6.32, 1.06, 26.93], [-1.07, 2.12, 44.03], [-0.14, 0.11, 44.65], [-0.83, 5.76, 42.6], [-0.05, 3.54, 42.5], [-0.84, 2.44, 40.55], [-0.07, 0.21, 40.59], [-0.83, 5.76, 38.63], [-0.05, 3.54, 38.63], [-0.83, 2.45, 36.69], [-0.05, 0.23, 36.69], [-0.83, 5.76, 34.75], [-0.05, 3.54, 34.74], [-0.83, 2.45, 32.8], [-0.05, 0.23, 32.8], [-0.87, 5.73, 30.91], [-0.05, 3.53, 30.84], [-0.85, 2.44, 28.86], [-0.03, 0.24, 29.09], [-0.82, 5.75, 27.22], [-0.17, 3.5, 26.82]], "relaxed_positions_A": [[-6.26, 6.62, 6.55], [-6.26, 3.31, 7.92], [-4.7, 0.0, 7.69], [-4.69, 2.09, 7.71], [-4.7, 4.54, 7.72], [-6.26, 0.01, 9.12], [-6.26, 3.31, 9.89], [-6.26, 6.62, 11.12], [-4.7, 3.31, 11.2], [-4.7, 5.31, 11.17], [-4.7, 1.31, 11.17], [-6.26, 3.31, 12.47], [-6.26, 0.0, 13.17], [-6.26, 3.31, 14.47], [-4.7, 0.0, 14.47], [-4.7, 2.01, 14.47], [-4.7, 4.62, 14.47], [-6.26, 0.0, 15.78], [-6.26, 3.31, 16.48], [-6.26, 0.0, 17.78], [-4.7, 3.31, 17.78], [-4.7, 5.32, 17.78], [-4.7, 1.31, 17.78], [-6.26, 3.31, 19.09], [-6.26, 0.0, 19.79], [-6.25, 3.3, 21.04], [-4.71, 0.01, 21.21], [-4.65, 2.02, 21.14], [-4.69, 4.61, 21.12], [-6.31, 0.06, 22.43], [-6.22, 3.28, 23.03], [-6.32, 0.16, 24.65], [-4.67, 3.29, 24.29], [-4.86, 5.28, 24.25], [-4.68, 1.28, 24.19], [-6.42, 3.77, 25.6], [-3.13, 6.62, 6.55], [-3.13, 3.31, 7.92], [-1.56, 0.0, 7.69], [-1.56, 2.09, 7.71], [-1.56, 4.54, 7.72], [-3.13, 0.01, 9.12], [-3.13, 3.31, 9.89], [-3.13, 6.62, 11.12], [-1.56, 3.31, 11.2], [-1.56, 5.31, 11.17], [-1.56, 1.31, 11.17], [-3.13, 3.31, 12.47], [-3.13, 0.0, 13.17], [-3.13, 3.31, 14.47], [-1.57, 0.0, 14.47], [-1.57, 2.01, 14.47], [-1.57, 4.62, 14.47], [-3.13, 0.0, 15.78], [-3.13, 3.31, 16.48], [-3.13, 0.0, 17.78], [-1.57, 3.31, 17.78], [-1.57, 5.32, 17.78], [-1.57, 1.31, 17.78], [-3.13, 3.31, 19.09], [-3.13, 0.0, 19.79], [-3.11, 3.34, 21.16], [-1.61, -0.0, 21.05], [-1.6, 2.01, 21.1], [-1.56, 4.61, 21.06], [-3.11, 6.54, 22.44], [-3.0, 3.4, 23.27], [-3.18, 6.39, 24.49], [-1.45, 3.27, 24.74], [-1.44, 5.28, 24.3], [-1.7, 1.3, 24.39], [-3.55, 2.72, 25.95], [-9.39, 6.62, 6.55], [-9.39, 3.31, 7.92], [-7.83, 0.0, 7.69], [-7.83, 2.09, 7.71], [-7.83, 4.54, 7.72], [-0.0, 0.01, 9.12], [-9.4, 3.31, 9.89], [-9.4, 6.62, 11.12], [-7.83, 3.31, 11.2], [-7.83, 5.31, 11.17], [-7.83, 1.31, 11.17], [0.0, 3.31, 12.47], [0.0, 0.0, 13.17], [0.0, 3.31, 14.47], [-7.83, 0.0, 14.47], [-7.83, 2.01, 14.47], [-7.83, 4.62, 14.47], [0.0, 0.0, 15.78], [0.0, 3.31, 16.48], [0.0, 0.0, 17.78], [-7.83, 3.31, 17.78], [-7.83, 5.32, 17.78], [-7.83, 1.31, 17.78], [0.0, 3.31, 19.09], [0.0, 0.0, 19.79], [-0.03, 3.3, 21.08], [-7.8, 0.0, 21.08], [-7.84, 2.03, 21.08], [-7.84, 4.6, 21.18], [-0.03, 0.06, 22.28], [-0.12, 3.3, 23.11], [-0.05, 0.18, 24.18], [-7.85, 3.51, 24.08], [-7.87, 5.46, 24.26], [-7.9, 1.52, 24.23], [-9.31, 0.15, 26.12], [-4.18, 4.32, 44.06], [-3.25, 2.31, 44.68], [-3.94, 1.35, 42.64], [-3.16, 5.75, 42.53], [-3.95, 4.64, 40.59], [-3.18, 2.42, 40.63], [-3.94, 1.34, 38.67], [-3.16, 5.75, 38.67], [-3.94, 4.65, 36.72], [-3.16, 2.43, 36.72], [-3.94, 1.34, 34.78], [-3.16, 5.75, 34.78], [-3.94, 4.65, 32.84], [-3.16, 2.43, 32.83], [-3.94, 1.37, 30.9], [-3.2, 5.76, 30.85], [-3.95, 4.76, 28.81], [-3.14, 2.56, 29.03], [-3.97, 1.48, 27.17], [-3.09, 5.95, 26.89], [-7.31, 6.53, 44.06], [-6.39, 4.52, 44.68], [-7.07, 3.55, 42.64], [-6.3, 1.33, 42.53], [-7.08, 0.23, 40.59], [-6.31, 4.63, 40.63], [-7.08, 3.55, 38.67], [-6.3, 1.33, 38.67], [-7.08, 0.24, 36.72], [-6.3, 4.64, 36.72], [-7.08, 3.55, 34.78], [-6.3, 1.33, 34.78], [-7.08, 0.24, 32.84], [-6.3, 4.64, 32.83], [-7.06, 3.5, 30.9], [-6.28, 1.28, 30.87], [-7.06, 0.11, 28.93], [-6.31, 4.51, 28.89], [-7.16, 3.2, 27.09], [-6.27, 1.05, 26.93], [-1.05, 2.12, 44.06], [-0.12, 0.11, 44.68], [-0.81, 5.76, 42.64], [-0.03, 3.54, 42.53], [-0.82, 2.44, 40.59], [-0.05, 0.21, 40.63], [-0.81, 5.76, 38.67], [-0.03, 3.54, 38.67], [-0.81, 2.45, 36.72], [-0.03, 0.23, 36.72], [-0.81, 5.76, 34.78], [-0.03, 3.54, 34.78], [-0.81, 2.45, 32.84], [-0.03, 0.23, 32.83], [-0.84, 5.73, 30.94], [-0.02, 3.53, 30.85], [-0.8, 2.45, 28.87], [0.0, 0.24, 29.09], [-0.78, 5.75, 27.22], [-0.13, 3.5, 26.79]], "largest_force_eV_per_A": 0.025}, "notes_on_the_results": {"warnings": ["The joined cell has rearranged, moving an atom of F in ZnF₂ by 3.5 Å, and another search could end elsewhere.", "The crystals have begun to react or mix, and the values include that. These atoms have lost at least half of their shortest bonds to their own crystal, and are bonded to the other: 1 F of ZnF₂ (from Zn to Al)."]}, "run_times": ["structure search with the learned potential PET-MAD and D3 (168 atoms): 525 s on 16 vCPUs (AMD EPYC).", "r²SCAN+rVV10 potentials and edges of a bulk crystal in our DFT code, 2 runs (2 to 6 atoms): 5 to 12 s each on 16 vCPUs (AMD EPYC).", "HSE06 band edges of a bulk crystal in our DFT code, 2 runs (2 to 6 atoms): 4 to 7 s each on 16 vCPUs (AMD EPYC).", "r²SCAN+rVV10 relaxation of a slab in our DFT code, 3 runs (60 to 168 atoms): 61 to 466 s each on 16 vCPUs (AMD EPYC, Intel Xeon).", "r²SCAN+rVV10 single point of a slab in our DFT code, 3 runs (60 to 168 atoms): 20 to 276 s each on 16 vCPUs (Intel Xeon)."]}